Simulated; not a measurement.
{"series": "Core-level shifts of Si in rutile GeO₂", "what_changes": "its site, its partner and the charge", "about": "These values are gathered from the members' own records, and the series may have further members that aren't given here. A pair of members is compared in the methods that have both. The methods disagree on it if two put it in opposite orders, each by more than any stated margin, and it's otherwise too close to tell if one is within that margin. Signs are counted likewise. A percentage is null where the mean size is within the margin. Agreement between methods doesn't show that they're right.", "quantities": [{"quantity": "its Si 2p shift, against the line of Si_Ge(0) in the same crystal, in eV", "methods_and_checks": ["Each is a ΔSCF shift in VASP, with a whole core hole, on r²SCAN's structure in a cell of 144 sites, and is positive for a higher binding energy. A small v is a vacancy. This method missed its lab check: r²SCAN's shifts of hosts' atoms were a mean 56% off those measured for the same bonds at surfaces, at interfaces and in films, mostly too large at charged defects and too small at neutral ones, and its shifts of guests were 89% off. That of Si–H in silicon had the wrong sign, and no metal's line was checked. In our tests on a few gas molecules, the frozen core of this PAW file for Si made Si 2p shifts about 10% larger than all-electron ΔSCF's in PySCF with bonds to F or Cl, and about 20% with bonds to O."], "members": [{"member": "Al_Ge–Si_Ge(-1)", "note": "The Si has 6 O at 1.76 to 1.85 Å.", "r²SCAN": -0.45, "HSE06": -0.45, "PBEsol": -0.43}, {"member": "As_Ge–Si_Ge(+1)", "note": "The Si has 6 O at 1.79 to 1.93 Å.", "r²SCAN": 0.32, "HSE06": 0.33, "PBEsol": 0.31}, {"member": "As_Ge–Si_Ge(-1)", "note": "The Si has 6 O at 1.74 to 1.87 Å.", "r²SCAN": -0.6, "HSE06": -0.63, "PBEsol": -0.55}, {"member": "F_O–Si_Ge(+1)", "note": "The Si has 5 O at 1.70 to 1.77 Å and 1 F at 2.10 Å.", "r²SCAN": 0.48, "HSE06": 0.49, "PBEsol": 0.45}, {"member": "Ga_Ge–Si_Ge(-1)", "note": "The Si has 6 O at 1.75 to 1.86 Å.", "r²SCAN": -0.49, "HSE06": -0.49, "PBEsol": -0.47}, {"member": "Sb_Ge–Si_Ge(+1)", "note": "The Si has 6 O at 1.76 to 1.85 Å.", "r²SCAN": 0.39, "HSE06": 0.39, "PBEsol": 0.37}, {"member": "Si_Ge–H_i(+1)", "note": "The Si has 6 O at 1.71 to 2.04 Å.", "r²SCAN": 0.42, "HSE06": 0.43, "PBEsol": 0.4}, {"member": "Si_Ge–Si_Ge(0)", "note": "The Si has 6 O at 1.79 to 1.88 Å.", "r²SCAN": 0.03, "HSE06": 0.03, "PBEsol": 0.03}, {"member": "Si_Ge–v_O(+2)", "note": "The Si has 5 O at 1.65 to 1.76 Å.", "r²SCAN": 0.57, "HSE06": 0.6, "PBEsol": 0.56}, {"member": "Si_Ge–v_O(0)", "note": "The Si has 5 O at 1.67 to 1.76 Å.", "r²SCAN": 0.03, "HSE06": 0.06, "PBEsol": 0.03}], "agreement": {"margin": 0.1, "all methods": {"on_each_member's_sign": {"agree": 8, "disagree": 0, "too_close_to_tell": 2}, "on_each_pair's_order": {"agree": 36, "disagree": 0, "too_close_to_tell": 9}}, "HSE06 against r²SCAN": {"on_each_member's_sign": {"agree": 8, "disagree": 0, "too_close_to_tell": 2}, "on_each_pair's_order": {"agree": 37, "disagree": 0, "too_close_to_tell": 8}, "mean_difference": 0.006, "mean_absolute_difference_as_percent_of_the_mean_size": 3.2, "mean_absolute_difference_in_changes_between_members_as_percent_of_their_mean_size": 3.6}, "PBEsol against r²SCAN": {"on_each_member's_sign": {"agree": 8, "disagree": 0, "too_close_to_tell": 2}, "on_each_pair's_order": {"agree": 36, "disagree": 0, "too_close_to_tell": 9}, "mean_difference": 0.0, "mean_absolute_difference_as_percent_of_the_mean_size": 4.8, "mean_absolute_difference_in_changes_between_members_as_percent_of_their_mean_size": 5.4}}}]}